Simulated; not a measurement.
{"reaction": "Ga(C2H5)3 + CH3CH2OH → Ga(CH3CH2O)(C2H5)2 + C2H6", "what": "Protolysis in the gas: the CH3CH2O of CH3CH2OH takes the place of C2H5 on Ga, and that leaves with its H.", "about": "One reaction of two uncharged molecules in the gas. The first is a precursor for atomic layer or chemical vapour deposition, a fragment of one or the product of its earlier exchanges, and the other a co-reactant, etchant, by-product or radical that it may meet. Such reactions run where doses overlap, and are only analogues of those on a surface. The reaction was listed by rule, so the same pair may react faster in another way, and its molecules may never have been made. Each is taken as a monomer, though some, such as BH3 and many of Al's, dimerise. Formulas show which atoms are joined, and no multiple bonds.", "method": {"program": "PySCF 2.15.1, in Gaussian basis sets with density fitting. Elements beyond Kr have scalar-relativistic core potentials, and lighter ones no relativity.", "search": "The learned potential OrbMol-v2 searched each molecule's shapes, conformers and spins. It sought the path from random guesses with the bonds half made, and by drawing the free molecules together, and followed each saddle down on both sides. Isomers of one complex are taken to interconvert freely.", "structures": "The lowest few forms of each molecule and the lowest path's saddles were relaxed in ωB97X-D3(BJ), in def2-TZVP with def2-SVP on C and H. So were that path's intermediates, and the reactants' complex and the deepest one where the potential binds them by over 34 kJ/mol, in one whole spin. That functional also gave the harmonic vibrations (by finite differences), the dipoles, the Mayer bond orders and the Hirshfeld charges, whose free atoms are spherical, spin-restricted Hartree–Fock ones.", "energies": "Single points on those structures in def2-TZVPD, with no counterpoise correction. ωB97M-V is the main method, and each molecule has the spin that is lowest in it. Open shells are unrestricted, and so is a singlet saddle, pair's complex or molecule with a partly filled d shell, where ωB97X-D3(BJ) finds that lower. Those states were tested for stability only in that functional, from which the others start. The d⁰ molecules of Cr, Ru and Os were tested too, unless a doubt says otherwise, but are taken as open shells only where all four functionals prefer that by 8 kJ/mol or more, since exact exchange favours it. Other singlet molecules are restricted and untested. r²SCAN has no exact exchange, and usually puts barriers too low. Spin–orbit coupling is left out, but for the levels of free O, OH and halogen atoms, which are from separate first-order PBE0 runs in our DFT code.", "CCSD(T)": "On restricted Hartree–Fock orbitals with a frozen core, in def2-TZVPP, plus MP2's change on going to def2-QZVPP. It isn't extrapolated to a complete basis. Transition metals' outer s and p shells, and the d shells of Ga to Br and In to I, are correlated in these valence bases with no counterpoise correction, which overbinds their saddles and complexes (by up to 26 kJ/mol, or 39%, in a few tests in MP2).", "thermal_terms": "Ideal gases at 1 bar, of rigid rotors with unscaled harmonic vibrations, each in one conformer. The entropy of modes under about 100 cm⁻¹ is damped by Grimme's formula. All the methods share these terms.", "rates": "Transition-state theory from the free reactants over each saddle, with Eckart's tunnelling. That is in series with their meeting, as hard spheres 5 Å across, and with the products' parting, by detailed balance with such a meeting (or for a single product, with its falling apart at kT/h). They're forward rates, in the limit of high pressure, with any complex in a steady state. An error of 10 kJ/mol changes one eightfold at 300 °C. The shared entropies' error can be tenfold too, and isn't in the spread."}, "known_errors": ["Against measurements on small molecules, ωB97M-V missed three of our five marks. Its reaction enthalpies are off by 7 kJ/mol on average (8%) in 27 cases with no transition metal, which passed, and by 20 (24%) in 14 with one, which missed. Its 16 rates of abstraction are off threefold on average, which passed. Its 12 other rates are off twentyfold, and their changes between like cases by 106%, which missed. The worst are its only two of transition metals: Ti(NMe2)4 with NH3 is ten million times too slow, for no known reason, and Fe(CO)4 with H2, which changes spin, 20,000 times too fast. Its 20 activation energies are off by 7 kJ/mol (42%), which missed. In that order CCSD(T), which lacks that Ti case, is off by 6%, 16%, elevenfold, eightfold and 21%. Four more cases have no calculated rate. Nearly all the rates are of silanes and germanes, and none is of Mo, W, Ru, Rh or Ir, nor of an exchange between centres, a silylation, an addition to an oxo or a transfer of O.", "In 47 random cases with a rate, most of them small, a separate search from other random starts gave one over ten times higher in 1 (2%), by 300,000 times, and over ten times lower in 2.", "DFT refines only the potential's lowest saddle for a stage, unless that fails. "], "molecules": {"Ga(C2H5)3": {"spin": "singlet", "reacting_bonds": ["Ga–C 1.98 Å, order 1.01"], "charges_e": ["Ga +0.50"], "dipole_D": 0.0, "symmetry_number": 3}, "CH3CH2OH": {"spin": "singlet", "reacting_bonds": ["H–O 0.96 Å, order 0.98"], "dipole_D": 1.66, "symmetry_number": 1}, "Ga(CH3CH2O)(C2H5)2": {"spin": "singlet", "reacting_bonds": ["Ga–O 1.80 Å, order 1.03"], "charges_e": ["Ga +0.54"], "dipole_D": 1.6, "symmetry_number": 1}, "C2H6": {"spin": "singlet", "reacting_bonds": ["H–C 1.10 Å, order 0.98"], "dipole_D": 0.0, "symmetry_number": 6}}, "reaction_enthalpy_at_298_K_kJ_mol": {"ωB97M-V": -93.8, "PW6B95-D3(BJ)": -97.8, "PBE0-D3(BJ)": -90.5, "r²SCAN-D4": -100.9, "CCSD(T)": -94.5, "range": "10.4 kJ/mol, 11% of their mean size", "signs": "agree"}, "of_which_zero_point_kJ_mol": 3.0, "reaction_entropy_at_298_K_J_mol_K": -14.3, "ωB97M-V_reaction_free_energy_at_1_bar_kJ_mol": {"100 °C": -88.3, "200 °C": -86.4, "300 °C": -84.4, "400 °C": -82.3}, "paths": [{"whole_spin": "singlet", "tries": 224, "path": "The lowest found. A lower one may exist.", "stages": [{"saddle_between": "the reactants' complex and the products' complex, by descents on the potential, whose saddle is like this one", "imaginary_mode_cm-1": "1383i", "enthalpy_over_the_free_reactants_at_298_K_kJ_mol": {"ωB97M-V": 26.8, "PW6B95-D3(BJ)": 27.9, "PBE0-D3(BJ)": 20.2, "r²SCAN-D4": 8.6, "range": "19.3 kJ/mol, 92% of their mean size", "signs": "agree"}, "of_which_zero_point_kJ_mol": -2.9, "entropy_at_298_K_J_mol_K": -181.5, "parting": ["Ga–C 2.21 Å, order 0.57", "H–O 1.21 Å, order 0.46"], "forming": ["Ga–O 2.01 Å, order 0.49", "H–C 1.45 Å, order 0.39"], "other_bonds_between_the_two": ["Ga–H 1.85 Å, order 0.12"], "charge_on_the_first_reactants_atoms_e": 0.04, "structure_Å": "Ga 0.00 0.00 0.00; C -1.15 0.53 -1.50; H -2.04 -0.12 -1.49; H -1.53 1.55 -1.33; C -0.45 0.44 -2.86; H -0.07 -0.58 -3.05; H -1.12 0.70 -3.70; H 0.42 1.12 -2.91; C -0.37 0.08 1.94; H 0.40 -0.48 2.49; H -1.32 -0.43 2.14; C -0.43 1.53 2.44; H -0.66 1.59 3.51; H 0.52 2.06 2.28; H -1.21 2.10 1.91; C 2.05 0.76 -0.32; H 1.52 1.73 -0.28; H 2.56 0.79 -1.30; C 3.07 0.71 0.83; H 3.77 1.56 0.82; H 3.68 -0.21 0.78; H 2.57 0.70 1.81; C 0.13 -3.45 0.80; H 0.41 -4.24 1.51; H -0.31 -3.92 -0.09; H -0.63 -2.81 1.27; C 1.36 -2.63 0.40; H 1.80 -2.16 1.30; H 2.13 -3.29 -0.03; O 1.01 -1.65 -0.56; H 1.67 -0.62 -0.51"}], "lowest_complexes_found": [{"what": "the reactants' complex", "enthalpy_over_the_free_reactants_at_298_K_kJ_mol": {"ωB97M-V": -55.9, "PW6B95-D3(BJ)": -50.1, "PBE0-D3(BJ)": -50.3, "r²SCAN-D4": -55.5, "range": "5.8 kJ/mol, 11% of their mean size", "signs": "agree"}, "entropy_at_298_K_J_mol_K": -163.2, "parting": ["Ga–C 2.00 Å, order 0.99", "H–O 0.97 Å, order 0.94"], "forming": ["Ga–O 2.20 Å, order 0.28", "H–C 2.80 Å, order 0.00"], "charge_on_the_first_reactants_atoms_e": -0.23}]}], "rates": {"°C": [100, 200, 300, 400], "log10_rate_constant_cm3_per_molecule_and_s": {"ωB97M-V": [-19.1, -18.4, -17.8, -17.4], "PW6B95-D3(BJ)": [-19.3, -18.5, -17.9, -17.5], "PBE0-D3(BJ)": [-18.2, -17.7, -17.2, -16.9], "r²SCAN-D4": [-16.7, -16.4, -16.2, -16.0], "range": [2.6, 2.1, 1.7, 1.5]}, "ωB97M-V_log10_chance_per_collision": [-9.7, -9.0, -8.5, -8.1], "ωB97M-V_limited_at_300_°C_by": "a saddle", "ωB97M-V_tunnelling_factor_at_the_highest_saddle": [3.6, 2.2, 1.7, 1.5]}, "run_times": ["search over shapes, conformers and spins, with the learned potential OrbMol-v2, 4 runs (8 to 23 atoms): 12 to 80 s each on 4 vCPUs (AMD EPYC, Intel Xeon).", "ωB97X-D3(BJ) relaxations and vibrations, and single points in four functionals, in PySCF, 2 runs (22 to 23 atoms): 920 to 1,724 s each on 8 vCPUs (AMD EPYC).", "ωB97X-D3(BJ) relaxations and vibrations, and single points in four functionals, in PySCF, 2 runs (8 to 9 atoms): 34 to 112 s each on 4 vCPUs (AMD EPYC, Intel Xeon).", "search for a reaction's path, with the learned potential OrbMol-v2, 2 runs (31 atoms): 982 to 1,413 s each on 16 vCPUs (AMD EPYC, Intel Xeon).", "ωB97X-D3(BJ) saddle search and vibrations, and single points in four functionals, in PySCF (31 atoms): 4,405 s on 8 vCPUs (AMD EPYC).", "ωB97X-D3(BJ) relaxation of a complex, its vibrations, and single points in four functionals, in PySCF (31 atoms): 2,525 s on 8 vCPUs (AMD EPYC).", "CCSD(T) in a triple-zeta basis, and MP2 in that and a quadruple-zeta one, in PySCF, 2 runs (22 to 23 atoms): 4,328 to 5,138 s each on 32 vCPUs (AMD EPYC).", "CCSD(T) in a triple-zeta basis, and MP2 in that and a quadruple-zeta one, in PySCF, 2 runs (8 to 9 atoms): 32 to 73 s each on 4 vCPUs (Intel Xeon)."]}